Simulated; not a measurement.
{"material": "P4/nmm BaHfN₂(001) on Fm-3m Mg₂Sn(111)", "family": "junctions of semiconductors and insulators", "design": {"substrate": "Mg2Sn", "film": "BaHfN2", "fit": 1}, "method": "One abrupt interface between two stoichiometric slabs in vacuum, at 0 K, with the film strained to the substrate. Indices are on the axes of each space group's standard setting. Each crystal was relaxed beforehand in r²SCAN+rVV10 in VASP. The learned potential PET-MAD ranked its faces and endings, and with D3 chose the arrangement, and but for magnetic metals and some other magnets set the film's thinning and inner displacements and each slab's far face, which DFT holds as they are. r²SCAN+rVV10 in our DFT code (PAW, 480 eV, dipole correction) relaxed up to 6 Å on each side of the interface, and the same atoms of each slab alone, for up to three pairs of endings. The values are those of the pair with the highest work of separation less the cost of its two cuts, which is the potential's less what the bare slabs gain in DFT. Band edges are those of the unstrained bulk crystals in HSE06, plus any spin–orbit shift from r²SCAN in VASP, lined up by the atoms' potentials in each slab's middle, and followed to the interface along any field there.", "check_against_measurements": {"summary": "The valence offsets were compared with published measurements on 103 pairs, whatever face was measured, and the conduction offsets on 40, many of them derived from measured gaps. They were 0.91 and 0.93 eV off (root mean square). Half of the valence offsets were within 0.38 eV, but 19 missed by over 1 eV, and the worst by 3.9 eV. Sorted afterwards, those with a face that is said to be made neutral by a partly filled plane, or with a warning of a field, did no better than predicting no change, and those with a gap of over 6 eV were about 1.2 eV off. The work and the dipole are unchecked. About a fifth of the library was added after this comparison: most of its magnets, ordered alloys and semimetals, every crystal of over 24 atoms, and those with Pr, Nd or a noble gas.", "properties": {"valence offset": {"bar": "missed, with a mean error in a change of 0.92 eV, against a bar of 0.35 and 1.76 for predicting no change", "least_change_taken_as_resolved": "0.95 eV"}, "conduction offset": {"bar": "missed, with a mean error in a change of 0.70 eV, against a bar of 0.35 and 1.42 for predicting no change", "least_change_taken_as_resolved": "0.95 eV"}}}, "known_limit": "Our DFT code often warns that a k-mesh, which is shifted off Γ, lacks the crystal's symmetry. For 107 bulk crystals with that warning, the HSE06 gaps were within 0.1 eV of VASP's. Its effect on the slabs is untested.", "warnings": ["Nothing tests how far the two crystals would react in time, or whether this interface could be grown. Other faces, endings or oxygen contents can give very different values."], "caution": "Some of these results are doubtful; see the notes after them.", "substrate": {"formula": "Mg2Sn", "space_group": "Fm-3m", "lattice_lengths_A": [6.737, 6.737, 6.737], "face": "(111)", "cells_in_the_ending": 1, "outer_planes_before_relaxing": "Mg, Sn at 1.0 Å, Mg at 1.9 Å", "on_the_relaxed_bare_face": "each element's outermost atom lies at a depth of 0.0 Å for Mg and 0.6 Å for Sn", "hse06_gap_eV": 0.04, "r2scan_rvv10_gap_without_spin_orbit_coupling_eV": 0.2, "spin_orbit_coupling_included": true, "bare_ionisation_energy_eV": 3.21, "bare_electron_affinity_eV": 3.17}, "film": {"formula": "BaHfN2", "space_group": "P4/nmm", "lattice_lengths_A": [4.123, 4.123, 8.356], "face": "(001)", "cells_in_the_ending": 1, "outer_planes_before_relaxing": "BaN, Hf at 2.2 Å, N₂ at 2.9 Å", "on_the_relaxed_bare_face": "each element's outermost atom lies at a depth of 0.0 Å for Ba, 0.3 Å for N and 2.3 Å for Hf", "note": "The lattice lengths are the unstrained crystal's, and the bare levels the strained film's.", "hse06_gap_eV": 2.14, "r2scan_rvv10_gap_without_spin_orbit_coupling_eV": 1.6, "spin_orbit_coupling_included": true, "bare_ionisation_energy_eV": 2.27, "bare_electron_affinity_eV": 0.13}, "fit": "6 cells of BaHfN₂(001) on 5 of Mg₂Sn(111), with [010] along [1-21], in 98.3 Å² and 234 atoms; the film is strained by +0.1% and −3.7% in the plane and +2.3% along its normal", "values": {"valence_offset_eV": -1.72, "conduction_offset_eV": 0.38, "work_of_separation_J_per_m2": 1.07, "shortest_distance_across_A": 2.01, "interface_dipole_eV": -2.66, "alignment": "straddling (type I), with the lower conduction edge in Mg₂Sn and the higher valence edge in Mg₂Sn"}, "standard_errors": {"valence_offset_eV": 0.07, "conduction_offset_eV": 0.07, "interface_dipole_eV": 0.07}, "definitions": {"valence_offset_eV": "The film's valence edge less the substrate's.", "conduction_offset_eV": "The film's conduction edge less the substrate's.", "work_of_separation_J_per_m2": "The energy to part the interface into two relaxed slabs, with the film still strained.", "shortest_distance_across_A": "The shortest distance between an atom of the substrate and one of the film.", "interface_dipole_eV": "How far joining raises the film's levels against the substrate's, from where a common vacuum level puts them.", "standard_errors": "Rough allowances for tied endings, a field in a slab, charge in r²SCAN's bands or a semimetal's gap on the k-mesh. They aren't statistical, and leave out the method's own error."}, "search": ["the learned potential PET-MAD, with D3's dispersion, relaxed 32 placings, and has a work of separation of 1.02 J/m² for this one", "Mg₂Sn ends, before relaxing and in one cell of its face, in Mg, Sn at 1.0 Å, Mg at 1.9 Å", "BaHfN₂ ends, before relaxing and in one cell of its face, in BaN, Hf at 2.2 Å, N₂ at 2.9 Å"], "other_endings": [], "bonding": "shortest distance across 2.01 Å (N–Mg, the film's atom first); contacts within 1.17 times their covalent radii and 0.7 Å of both atoms' shortest: N–Mg 4.1 per nm² at 2.01–2.17 Å, Ba–Sn 7.1 per nm² at 3.41–4.11 Å, Ba–Mg 1.0 per nm² at 3.62 Å", "structure": {"cell_A": [[0.0, 8.252, 0.0], [-11.91, -4.126, 0.0], [0.0, 0.0, 60.48]], "symbols": "Mg Sn Mg Mg Sn Mg Mg Sn Mg Mg Sn Mg Mg Sn Mg Mg Sn Mg Mg Sn Mg Mg Sn Mg Mg Sn Mg Mg Sn Mg Mg Sn Mg Mg Sn Mg Mg Sn Mg Mg Sn Mg Mg Sn Mg Mg Sn Mg Mg Sn Mg Mg Sn Mg Mg Sn Mg Mg Sn Mg Mg Sn Mg Mg Sn Mg Mg Sn Mg Mg Sn Mg Mg Sn Mg Mg Sn Mg Mg Sn Mg Mg Sn Mg Mg Sn Mg Mg Sn Mg Ba N Hf N N Hf N Ba Ba N Hf N N Hf N Ba Ba N Hf N N Hf N Ba Ba N Hf N N Hf N Ba Ba N Hf N N Hf N Ba Ba N Hf N N Hf N Ba Ba N Hf N N Hf N Ba Ba N Hf N N Hf N Ba Ba N Hf N N Hf N Ba Ba N Hf N N Hf N Ba Ba N Hf N N Hf N Ba Ba N Hf N N Hf N Ba Ba N Hf N N Hf N Ba Ba N Hf N N Hf N Ba Ba N Hf N N Hf N Ba Ba N Hf N N Hf N Ba Ba N Hf N N Hf N Ba Ba N Hf N N Hf N Ba", "substrate_atoms": 90, "positions_from_the_learned_potential_A": [[-9.53, -0.0, 6.88], [-7.15, 1.37, 7.53], [-9.53, 2.75, 8.62], [-7.14, 1.37, 10.5], [-9.53, 2.75, 11.51], [-9.53, 0.0, 12.48], [-9.53, 2.75, 14.43], [-9.53, 0.0, 15.4], [-7.15, 1.38, 16.37], [-9.53, 0.0, 18.32], [-7.15, 1.38, 19.29], [-9.53, 2.75, 20.26], [-7.15, 1.38, 22.21], [-9.53, 2.75, 23.18], [-9.52, -0.01, 24.2], [-9.59, 2.8, 25.98], [-9.54, 0.01, 27.11], [-8.68, 2.08, 28.63], [-4.76, -0.0, 6.88], [-2.38, 1.37, 7.53], [-4.76, 2.75, 8.62], [-2.38, 1.37, 10.5], [-4.76, 2.75, 11.51], [-4.76, 0.0, 12.48], [-4.76, 2.75, 14.43], [-4.76, 0.0, 15.4], [-2.38, 1.38, 16.37], [-4.76, 0.0, 18.32], [-2.38, 1.38, 19.29], [-4.76, 2.75, 20.26], [-2.38, 1.38, 22.21], [-4.76, 2.75, 23.18], [-4.75, -0.0, 24.2], [-4.95, 2.74, 26.23], [-4.74, -0.04, 27.07], [-2.35, 1.36, 26.89], [-7.14, 4.13, 6.88], [-4.76, 5.5, 7.53], [-7.14, -1.38, 8.62], [-4.76, 5.5, 10.5], [-7.15, -1.38, 11.51], [-7.15, 4.13, 12.48], [-7.15, -1.38, 14.43], [-7.15, 4.13, 15.4], [-4.76, 5.5, 16.37], [-7.15, 4.13, 18.32], [-4.76, 5.5, 19.29], [-7.15, -1.38, 20.26], [-4.76, 5.5, 22.21], [-7.15, -1.38, 23.18], [-7.14, 4.15, 24.2], [-7.12, -1.31, 26.12], [-7.16, 4.13, 27.12], [-4.73, 5.64, 28.35], [-11.91, 4.13, 6.88], [-9.53, -2.75, 7.53], [-11.91, -1.38, 8.62], [-9.53, -2.75, 10.5], [-11.91, -1.38, 11.51], [0.0, 0.0, 12.48], [-11.91, -1.38, 14.43], [0.0, 0.0, 15.4], [-9.53, -2.75, 16.37], [0.0, 0.0, 18.32], [-9.53, -2.75, 19.29], [-11.91, -1.38, 20.26], [-9.53, -2.75, 22.21], [-0.0, 2.75, 23.18], [-0.03, 0.02, 24.24], [-11.81, -1.26, 26.2], [-11.82, 4.14, 27.19], [-8.95, -2.49, 28.48], [-2.38, 4.13, 6.88], [-0.0, 5.5, 7.53], [-2.38, 6.87, 8.62], [-11.91, 1.37, 10.5], [-2.38, 6.88, 11.51], [-2.38, 4.13, 12.48], [-2.38, 6.88, 14.43], [-2.38, 4.13, 15.4], [-0.0, 5.5, 16.37], [-2.38, 4.13, 18.32], [0.0, 5.5, 19.29], [-2.38, 6.88, 20.26], [0.0, 5.5, 22.21], [-2.38, 6.88, 23.18], [-2.4, 4.1, 24.17], [-2.43, 6.75, 26.04], [-2.47, 4.13, 27.04], [-0.55, 5.74, 28.44], [-4.73, 5.83, 53.6], [-6.72, 3.77, 53.19], [-6.72, 3.77, 51.22], [-4.73, 3.77, 50.37], [-6.72, 5.83, 50.56], [-4.73, 5.84, 49.72], [-4.73, 5.84, 47.74], [-6.72, 3.77, 47.48], [-4.73, 5.84, 44.92], [-6.72, 3.77, 44.66], [-6.72, 3.77, 42.67], [-4.73, 3.77, 41.84], [-6.72, 5.84, 42.01], [-4.73, 5.84, 41.18], [-4.73, 5.84, 39.19], [-6.72, 3.77, 38.93], [-4.73, 5.84, 36.37], [-6.72, 3.77, 36.11], [-6.72, 3.79, 34.12], [-4.74, 3.8, 33.25], [-6.71, 5.83, 33.38], [-4.72, 5.86, 32.53], [-4.73, 5.83, 30.5], [-6.59, 3.74, 30.54], [-4.73, 1.71, 53.6], [-6.72, -0.36, 53.19], [-6.72, -0.35, 51.22], [-4.73, -0.35, 50.37], [-6.72, 1.71, 50.56], [-4.73, 1.71, 49.72], [-4.73, 1.71, 47.74], [-6.72, -0.35, 47.48], [-4.73, 1.71, 44.92], [-6.72, -0.35, 44.66], [-6.72, -0.35, 42.67], [-4.73, -0.35, 41.84], [-6.72, 1.71, 42.01], [-4.73, 1.71, 41.18], [-4.73, 1.71, 39.19], [-6.72, -0.35, 38.93], [-4.73, 1.71, 36.37], [-6.72, -0.35, 36.11], [-6.73, -0.37, 34.12], [-4.74, -0.39, 33.34], [-6.74, 1.71, 33.53], [-4.73, 1.68, 32.73], [-4.71, 1.66, 30.8], [-6.6, -0.22, 30.1], [-8.7, -2.42, 53.6], [-10.7, 3.77, 53.19], [-10.69, 3.77, 51.22], [-8.7, 3.77, 50.37], [-10.69, -2.42, 50.56], [-8.7, -2.42, 49.72], [-8.7, -2.41, 47.74], [-10.69, 3.77, 47.48], [-8.7, -2.41, 44.92], [-10.69, 3.77, 44.66], [-10.69, 3.77, 42.67], [-8.7, 3.77, 41.84], [-10.69, -2.42, 42.01], [-8.7, -2.41, 41.18], [-8.7, -2.41, 39.19], [-10.69, 3.77, 38.93], [-8.7, -2.41, 36.37], [-10.69, 3.77, 36.11], [-10.67, 3.77, 34.13], [-8.69, 3.78, 33.25], [-10.66, -2.42, 33.48], [-8.69, -2.4, 32.57], [-8.81, -2.42, 30.55], [-10.88, 3.89, 30.57], [-8.7, 1.71, 53.6], [-10.7, -0.36, 53.19], [-10.69, -0.35, 51.22], [-8.7, -0.35, 50.37], [-10.69, 1.71, 50.56], [-8.7, 1.71, 49.72], [-8.7, 1.71, 47.74], [-10.69, -0.35, 47.48], [-8.7, 1.71, 44.92], [-10.69, -0.35, 44.66], [-10.69, -0.35, 42.67], [-8.7, -0.35, 41.84], [-10.69, 1.71, 42.01], [-8.7, 1.71, 41.18], [-8.7, 1.71, 39.19], [-10.69, -0.35, 38.93], [-8.7, 1.71, 36.37], [-10.69, -0.35, 36.11], [-10.68, -0.34, 34.12], [-8.71, -0.35, 33.23], [-10.68, 1.71, 33.4], [-8.68, 1.72, 32.6], [-8.63, 1.8, 30.61], [-10.73, -0.43, 30.46], [-0.76, 1.71, 53.6], [-2.75, -0.36, 53.19], [-2.75, -0.35, 51.22], [-0.76, 7.9, 50.37], [-2.75, 1.71, 50.56], [-0.76, 1.71, 49.72], [-0.76, 1.71, 47.74], [-2.75, -0.35, 47.48], [-0.76, 1.71, 44.92], [-2.75, -0.35, 44.66], [-2.75, -0.35, 42.67], [-0.76, 7.9, 41.84], [-2.75, 1.71, 42.01], [-0.76, 1.71, 41.18], [-0.76, 1.71, 39.19], [-2.75, -0.35, 38.93], [-0.76, 1.71, 36.37], [-2.75, -0.35, 36.11], [-2.75, -0.38, 34.14], [-0.75, 7.86, 33.3], [-2.76, 1.71, 33.61], [-0.79, 1.71, 32.76], [-0.83, 1.73, 30.83], [-2.76, -0.2, 30.13], [-0.76, 5.83, 53.6], [-2.75, 3.77, 53.19], [-2.75, 3.77, 51.22], [-0.76, 3.77, 50.37], [-2.75, 5.83, 50.56], [-0.76, 5.84, 49.72], [-0.76, 5.84, 47.74], [-2.75, 3.77, 47.48], [-0.76, 5.84, 44.92], [-2.75, 3.77, 44.66], [-2.75, 3.77, 42.67], [-0.76, 3.77, 41.84], [-2.75, 5.84, 42.01], [-0.76, 5.84, 41.18], [-0.76, 5.84, 39.19], [-2.75, 3.77, 38.93], [-0.76, 5.84, 36.37], [-2.75, 3.77, 36.11], [-2.77, 3.8, 34.13], [-0.76, 3.81, 33.33], [-2.75, 5.83, 33.39], [-0.78, 5.82, 32.57], [-0.71, 5.79, 30.55], [-2.73, 3.58, 30.38]], "relaxed_positions_A": [[-9.53, -0.0, 6.88], [-7.15, 1.37, 7.53], [-9.53, 2.75, 8.62], [-7.14, 1.37, 10.5], [-9.53, 2.75, 11.51], [-9.53, 0.0, 12.48], [-9.53, 2.75, 14.43], [-9.53, 0.0, 15.4], [-7.15, 1.38, 16.37], [-9.53, 0.0, 18.32], [-7.15, 1.38, 19.29], [-9.53, 2.75, 20.26], [-7.15, 1.38, 22.21], [-9.53, 2.75, 23.18], [-9.52, 0.0, 24.18], [-9.6, 2.82, 25.98], [-9.56, 0.03, 27.12], [-8.63, 2.07, 28.63], [-4.76, -0.0, 6.88], [-2.38, 1.37, 7.53], [-4.76, 2.75, 8.62], [-2.38, 1.37, 10.5], [-4.76, 2.75, 11.51], [-4.76, 0.0, 12.48], [-4.76, 2.75, 14.43], [-4.76, 0.0, 15.4], [-2.38, 1.38, 16.37], [-4.76, 0.0, 18.32], [-2.38, 1.38, 19.29], [-4.76, 2.75, 20.26], [-2.38, 1.38, 22.21], [-4.76, 2.75, 23.18], [-4.75, -0.01, 24.18], [-4.95, 2.73, 26.21], [-4.73, -0.03, 27.07], [-2.35, 1.38, 26.92], [-7.14, 4.13, 6.88], [-4.76, 5.5, 7.53], [-7.14, -1.38, 8.62], [-4.76, 5.5, 10.5], [-7.15, -1.38, 11.51], [-7.15, 4.13, 12.48], [-7.15, -1.38, 14.43], [-7.15, 4.13, 15.4], [-4.76, 5.5, 16.37], [-7.15, 4.13, 18.32], [-4.76, 5.5, 19.29], [-7.15, -1.38, 20.26], [-4.76, 5.5, 22.21], [-7.15, -1.38, 23.18], [-7.15, 4.14, 24.19], [-7.12, -1.29, 26.1], [-7.15, 4.15, 27.16], [-4.72, 5.63, 28.36], [-11.91, 4.13, 6.88], [-9.53, -2.75, 7.53], [-11.91, -1.38, 8.62], [-9.53, -2.75, 10.5], [-11.91, -1.38, 11.51], [0.0, 0.0, 12.48], [-11.91, -1.38, 14.43], [0.0, 0.0, 15.4], [-9.53, -2.75, 16.37], [0.0, 0.0, 18.32], [-9.53, -2.75, 19.29], [-11.91, -1.38, 20.26], [-9.53, -2.75, 22.21], [0.0, 2.75, 23.18], [-0.02, 0.01, 24.22], [-11.82, -1.25, 26.17], [-11.82, 4.17, 27.19], [-8.98, -2.49, 28.47], [-2.38, 4.13, 6.88], [-0.0, 5.5, 7.53], [-2.38, 6.87, 8.62], [-11.91, 1.37, 10.5], [-2.38, 6.88, 11.51], [-2.38, 4.13, 12.48], [-2.38, 6.88, 14.43], [-2.38, 4.13, 15.4], [0.0, 5.5, 16.37], [-2.38, 4.13, 18.32], [0.0, 5.5, 19.29], [-2.38, 6.88, 20.26], [0.0, 5.5, 22.21], [-2.38, 6.88, 23.18], [-2.4, 4.12, 24.15], [-2.41, 6.77, 26.02], [-2.47, 4.15, 27.05], [-0.52, 5.74, 28.44], [-4.73, 5.82, 53.59], [-6.72, 3.76, 53.19], [-6.72, 3.76, 51.21], [-4.73, 3.77, 50.36], [-6.71, 5.83, 50.55], [-4.73, 5.83, 49.72], [-4.73, 5.83, 47.73], [-6.72, 3.77, 47.47], [-4.73, 5.83, 44.91], [-6.72, 3.77, 44.65], [-6.72, 3.77, 42.66], [-4.73, 3.77, 41.83], [-6.72, 5.83, 42.0], [-4.73, 5.83, 41.17], [-4.73, 5.83, 39.18], [-6.72, 3.77, 38.93], [-4.73, 5.83, 36.36], [-6.72, 3.77, 36.11], [-6.72, 3.79, 34.12], [-4.74, 3.8, 33.26], [-6.72, 5.83, 33.37], [-4.71, 5.85, 32.55], [-4.71, 5.83, 30.52], [-6.59, 3.75, 30.55], [-4.73, 1.7, 53.59], [-6.72, -0.37, 53.19], [-6.72, -0.36, 51.21], [-4.73, -0.36, 50.36], [-6.71, 1.7, 50.55], [-4.73, 1.7, 49.72], [-4.73, 1.7, 47.73], [-6.72, -0.36, 47.47], [-4.73, 1.7, 44.91], [-6.72, -0.36, 44.65], [-6.72, -0.36, 42.66], [-4.73, -0.36, 41.83], [-6.72, 1.7, 42.0], [-4.73, 1.7, 41.17], [-4.73, 1.7, 39.18], [-6.72, -0.36, 38.93], [-4.73, 1.7, 36.36], [-6.72, -0.36, 36.11], [-6.73, -0.38, 34.12], [-4.74, -0.39, 33.35], [-6.74, 1.71, 33.52], [-4.73, 1.67, 32.74], [-4.72, 1.65, 30.8], [-6.58, -0.24, 30.11], [-8.7, -2.43, 53.59], [-10.69, 3.76, 53.19], [-10.69, 3.76, 51.21], [-8.7, 3.77, 50.36], [-10.68, -2.42, 50.55], [-8.7, -2.42, 49.72], [-8.7, -2.42, 47.73], [-10.69, 3.77, 47.47], [-8.7, -2.42, 44.91], [-10.69, 3.77, 44.65], [-10.69, 3.77, 42.66], [-8.7, 3.77, 41.83], [-10.69, -2.42, 42.0], [-8.7, -2.42, 41.17], [-8.7, -2.42, 39.18], [-10.69, 3.77, 38.93], [-8.7, -2.42, 36.36], [-10.69, 3.77, 36.11], [-10.67, 3.76, 34.12], [-8.69, 3.78, 33.26], [-10.66, -2.42, 33.48], [-8.7, -2.41, 32.57], [-8.81, -2.43, 30.56], [-10.87, 3.88, 30.55], [-8.7, 1.7, 53.59], [-10.69, -0.37, 53.19], [-10.69, -0.36, 51.21], [-8.7, -0.36, 50.36], [-10.68, 1.7, 50.55], [-8.7, 1.7, 49.72], [-8.7, 1.7, 47.73], [-10.69, -0.36, 47.47], [-8.7, 1.7, 44.91], [-10.69, -0.36, 44.65], [-10.69, -0.36, 42.66], [-8.7, -0.36, 41.83], [-10.69, 1.7, 42.0], [-8.7, 1.7, 41.17], [-8.7, 1.7, 39.18], [-10.69, -0.36, 38.93], [-8.7, 1.7, 36.36], [-10.69, -0.36, 36.11], [-10.68, -0.35, 34.12], [-8.71, -0.36, 33.25], [-10.68, 1.71, 33.4], [-8.68, 1.71, 32.61], [-8.61, 1.79, 30.62], [-10.75, -0.44, 30.44], [-0.76, 1.7, 53.59], [-2.75, -0.37, 53.19], [-2.75, -0.36, 51.21], [-0.76, 7.89, 50.36], [-2.74, 1.7, 50.55], [-0.76, 1.7, 49.72], [-0.76, 1.7, 47.73], [-2.75, -0.36, 47.47], [-0.76, 1.7, 44.91], [-2.75, -0.36, 44.65], [-2.75, -0.36, 42.66], [-0.76, 7.89, 41.83], [-2.75, 1.7, 42.0], [-0.76, 1.7, 41.17], [-0.76, 1.7, 39.18], [-2.75, -0.36, 38.93], [-0.76, 1.7, 36.36], [-2.75, -0.36, 36.11], [-2.74, -0.38, 34.13], [-0.75, 7.86, 33.31], [-2.76, 1.7, 33.6], [-0.79, 1.71, 32.76], [-0.82, 1.71, 30.84], [-2.75, -0.21, 30.15], [-0.76, 5.82, 53.59], [-2.75, 3.76, 53.19], [-2.75, 3.76, 51.21], [-0.76, 3.77, 50.36], [-2.74, 5.83, 50.55], [-0.76, 5.83, 49.72], [-0.76, 5.83, 47.73], [-2.75, 3.77, 47.47], [-0.76, 5.83, 44.91], [-2.75, 3.77, 44.65], [-2.75, 3.77, 42.66], [-0.76, 3.77, 41.83], [-2.75, 5.83, 42.0], [-0.76, 5.83, 41.17], [-0.76, 5.83, 39.18], [-2.75, 3.77, 38.93], [-0.76, 5.83, 36.36], [-2.75, 3.77, 36.11], [-2.76, 3.79, 34.13], [-0.76, 3.8, 33.34], [-2.75, 5.83, 33.39], [-0.77, 5.82, 32.58], [-0.71, 5.78, 30.56], [-2.74, 3.57, 30.4]], "largest_force_eV_per_A": 0.034}, "notes_on_the_results": {"warnings": ["r²SCAN all but closes Mg₂Sn's gap, so its edges are less sure.", "The slab of BaHfN₂ carries a field, by which its levels are put 0.46 eV lower at the interface than in its middle. The values are less sure for that.", "Alone, the slab of BaHfN₂ has states deep in its gap, as a face that isn't fully reconstructed does. Its bare levels, the dipole and the work may therefore be far from a real surface's, and so may the line-up where the crystals hardly bond.", "The joined cell has next to no gap in r²SCAN, so the offsets depend on how the states there are filled.", "The joined cell has rearranged, moving an atom of Mg in Mg₂Sn by 1.7 Å, and another search could end elsewhere."]}, "run_times": ["structure search with the learned potential PET-MAD and D3 (234 atoms): 476 s on 16 vCPUs (AMD EPYC).", "r²SCAN+rVV10 potentials and edges of a bulk crystal in our DFT code, 2 runs (3 to 8 atoms): 4 to 6 s each on 16 vCPUs (AMD EPYC).", "HSE06 band edges of a bulk crystal in our DFT code, 2 runs (3 to 8 atoms): 6 to 8 s each on 16 vCPUs (AMD EPYC, Intel Xeon).", "r²SCAN+rVV10 relaxation of a slab in our DFT code (234 atoms): 5,387 s on 16 vCPUs (Intel Xeon).", "r²SCAN+rVV10 single point of a slab in our DFT code (234 atoms): 2,885 s on 60 vCPUs (Intel Xeon).", "r²SCAN+rVV10 relaxation of a slab in our DFT code, 2 runs (90 to 144 atoms): 68 to 414 s each on 16 vCPUs (Intel Xeon).", "r²SCAN+rVV10 single point of a slab in our DFT code, 2 runs (90 to 144 atoms): 275 to 282 s each on 16 vCPUs (Intel Xeon).", "r²SCAN+rVV10 single point of a slab in our DFT code, with no result as it stopped with an error, 2 runs: 871 to 923 s each on 16 vCPUs (Intel Xeon)."]}